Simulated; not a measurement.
{"material": "Fm-3m Ar(100) on R-3c Ga₂O₃(01-12)", "family": "junctions of semiconductors and insulators", "design": {"substrate": "Ga2O3 R-3c", "film": "Ar", "fit": 1}, "method": "One abrupt interface between two stoichiometric slabs in vacuum, at 0 K, with the film strained to the substrate. Indices are on the axes of each space group's standard setting. Each crystal was relaxed beforehand in r²SCAN+rVV10 in VASP. The learned potential PET-MAD ranked its faces and endings, and with D3 chose the arrangement, and but for magnetic metals and some other magnets set the film's thinning and inner displacements and each slab's far face, which DFT holds as they are. r²SCAN+rVV10 in our DFT code (PAW, 480 eV, dipole correction) relaxed up to 6 Å on each side of the interface, and the same atoms of each slab alone, for up to three pairs of endings. The values are those of the pair with the highest work of separation less the cost of its two cuts, which is the potential's less what the bare slabs gain in DFT. Band edges are those of the unstrained bulk crystals in HSE06, plus any spin–orbit shift from r²SCAN in VASP, lined up by the atoms' potentials in each slab's middle, and followed to the interface along any field there.", "check_against_measurements": {"summary": "The valence offsets were compared with published measurements on 103 pairs, whatever face was measured, and the conduction offsets on 40, many of them derived from measured gaps. They were 0.91 and 0.93 eV off (root mean square). Half of the valence offsets were within 0.38 eV, but 19 missed by over 1 eV, and the worst by 3.9 eV. Sorted afterwards, those with a face that is said to be made neutral by a partly filled plane, or with a warning of a field, did no better than predicting no change, and those with a gap of over 6 eV were about 1.2 eV off. The work and the dipole are unchecked. About a fifth of the library was added after this comparison: most of its magnets, ordered alloys and semimetals, every crystal of over 24 atoms, and those with Pr, Nd or a noble gas.", "properties": {"valence offset": {"bar": "missed, with a mean error in a change of 0.92 eV, against a bar of 0.35 and 1.76 for predicting no change", "least_change_taken_as_resolved": "0.95 eV"}, "conduction offset": {"bar": "missed, with a mean error in a change of 0.70 eV, against a bar of 0.35 and 1.42 for predicting no change", "least_change_taken_as_resolved": "0.95 eV"}}}, "known_limit": "Our DFT code often warns that a k-mesh, which is shifted off Γ, lacks the crystal's symmetry. For 107 bulk crystals with that warning, the HSE06 gaps were within 0.1 eV of VASP's. Its effect on the slabs is untested.", "warnings": ["Nothing tests how far the two crystals would react in time, or whether this interface could be grown. Other faces, endings or oxygen contents can give very different values."], "substrate": {"formula": "Ga2O3", "space_group": "R-3c", "lattice_lengths_A": [4.985, 4.985, 13.421], "face": "(01-12)", "cells_in_the_ending": 1, "outer_planes_before_relaxing": "O₂, Ga₂ at 0.3 Å, O₂ at 1.1 Å, Ga₂ at 1.9 Å", "on_the_relaxed_bare_face": "each element's outermost atom lies at a depth of 0.0 Å for O and 0.4 Å for Ga", "hse06_gap_eV": 4.63, "r2scan_rvv10_gap_without_spin_orbit_coupling_eV": 3.53, "spin_orbit_coupling_included": true, "bare_ionisation_energy_eV": 8.14, "bare_electron_affinity_eV": 3.5}, "film": {"formula": "Ar", "space_group": "Fm-3m", "lattice_lengths_A": [5.176, 5.176, 5.176], "face": "(100)", "cells_in_the_ending": 1, "outer_planes_before_relaxing": "Ar, Ar at 2.6 Å", "note": "The lattice lengths are the unstrained crystal's, and the bare levels the strained film's.", "hse06_gap_eV": 10.41, "r2scan_rvv10_gap_without_spin_orbit_coupling_eV": 9.53, "spin_orbit_coupling_included": false, "bare_ionisation_energy_eV": 10.9, "bare_electron_affinity_eV": 0.49}, "fit": "2 cells of Ar(100) on 1 of Ga₂O₃(01-12), with [010] along [2-1-10], in 26.5 Å² and 64 atoms; the film is strained by +2.8% and −3.7% in the plane and +1.4% along its normal", "values": {"valence_offset_eV": -3.09, "conduction_offset_eV": 2.68, "work_of_separation_J_per_m2": 0.19, "shortest_distance_across_A": 3.14, "interface_dipole_eV": -0.33, "alignment": "straddling (type I), with the lower conduction edge in Ga₂O₃ and the higher valence edge in Ga₂O₃"}, "standard_errors": {}, "definitions": {"valence_offset_eV": "The film's valence edge less the substrate's.", "conduction_offset_eV": "The film's conduction edge less the substrate's.", "work_of_separation_J_per_m2": "The energy to part the interface into two relaxed slabs, with the film still strained.", "shortest_distance_across_A": "The shortest distance between an atom of the substrate and one of the film.", "interface_dipole_eV": "How far joining raises the film's levels against the substrate's, from where a common vacuum level puts them."}, "search": ["the learned potential PET-MAD, with D3's dispersion, relaxed 32 placings, and has a work of separation of 0.14 J/m² for this one", "Ga₂O₃ ends, before relaxing and in one cell of its face, in O₂, Ga₂ at 0.3 Å, O₂ at 1.1 Å, Ga₂ at 1.9 Å"], "other_endings": [], "bonding": "shortest distance across 3.14 Å (Ar–Ga, the film's atom first); contacts within 1.17 times their covalent radii and 0.7 Å of both atoms' shortest: none", "structure": {"cell_A": [[4.985, 0.0, 0.0], [0.0, 5.32, 0.0], [0.0, 0.0, 50.4]], "symbols": "O O Ga Ga O O Ga Ga O O O O Ga Ga O O Ga Ga O O O O Ga Ga O O Ga Ga O O O O Ga Ga O O Ga Ga O O O O Ga Ga O O Ga Ga O O Ar Ar Ar Ar Ar Ar Ar Ar Ar Ar Ar Ar Ar Ar", "substrate_atoms": 50, "positions_from_the_learned_potential_A": [[0.73, 3.52, 7.16], [1.76, 0.87, 7.16], [2.32, 2.64, 7.58], [0.18, 5.3, 7.58], [4.03, 1.43, 8.15], [3.45, 4.09, 8.15], [4.94, 2.93, 8.96], [2.54, 0.27, 8.96], [1.71, 2.19, 9.39], [0.78, 4.85, 9.39], [3.26, 0.43, 10.75], [4.22, 3.09, 10.74], [0.0, 4.99, 11.11], [2.49, 2.33, 11.12], [1.51, 3.79, 11.87], [0.98, 1.13, 11.87], [2.49, 5.26, 12.64], [4.99, 2.6, 12.64], [4.23, 4.5, 12.97], [3.25, 1.84, 12.97], [0.76, 2.76, 14.4], [1.74, 0.1, 14.4], [2.49, 2.0, 14.74], [4.99, 4.66, 14.74], [4.01, 0.81, 15.5], [3.47, 3.47, 15.5], [4.99, 2.28, 16.27], [2.49, 4.94, 16.27], [1.74, 1.52, 16.61], [0.76, 4.18, 16.61], [3.25, 5.1, 18.03], [4.23, 2.44, 18.03], [4.99, 4.33, 18.37], [2.49, 1.67, 18.37], [1.51, 3.14, 19.11], [0.98, 0.48, 19.11], [2.49, 4.61, 19.88], [0.0, 1.95, 19.88], [4.22, 3.85, 20.26], [3.26, 1.19, 20.26], [0.78, 2.09, 21.6], [1.71, 4.75, 21.6], [2.53, 1.34, 22.04], [4.94, 4.0, 22.04], [4.02, 0.18, 22.85], [3.45, 2.84, 22.85], [0.17, 1.64, 23.42], [2.32, 4.3, 23.41], [1.75, 0.75, 23.84], [0.74, 3.41, 23.83], [1.31, 4.55, 43.24], [1.32, 1.91, 40.47], [1.32, 4.58, 37.65], [1.32, 1.92, 35.02], [1.32, 4.58, 32.4], [1.32, 1.9, 29.52], [1.34, 4.55, 27.08], [3.8, 1.89, 43.24], [3.81, 4.57, 40.47], [3.82, 1.92, 37.65], [3.82, 4.58, 35.02], [3.82, 1.92, 32.4], [3.82, 4.55, 29.72], [3.87, 1.86, 26.41]], "relaxed_positions_A": [[0.73, 3.52, 7.16], [1.76, 0.87, 7.16], [2.32, 2.64, 7.58], [0.18, 5.3, 7.58], [4.03, 1.43, 8.15], [3.45, 4.09, 8.15], [4.94, 2.93, 8.96], [2.54, 0.27, 8.96], [1.71, 2.19, 9.39], [0.78, 4.85, 9.39], [3.26, 0.43, 10.75], [4.22, 3.09, 10.74], [0.0, 4.99, 11.11], [2.49, 2.33, 11.12], [1.51, 3.79, 11.87], [0.98, 1.13, 11.87], [2.49, 5.26, 12.64], [4.99, 2.6, 12.64], [4.23, 4.5, 12.97], [3.25, 1.84, 12.97], [0.76, 2.76, 14.4], [1.74, 0.1, 14.4], [2.49, 2.0, 14.74], [4.99, 4.66, 14.74], [4.01, 0.81, 15.5], [3.47, 3.47, 15.5], [4.99, 2.28, 16.27], [2.49, 4.94, 16.27], [1.74, 1.52, 16.61], [0.76, 4.18, 16.61], [3.25, 5.1, 18.03], [4.23, 2.44, 18.03], [4.99, 4.33, 18.37], [2.49, 1.67, 18.37], [1.51, 3.14, 19.11], [0.98, 0.48, 19.11], [2.49, 4.61, 19.88], [0.0, 1.95, 19.88], [4.22, 3.85, 20.26], [3.26, 1.19, 20.26], [0.77, 2.08, 21.6], [1.71, 4.74, 21.6], [2.53, 1.35, 22.04], [4.95, 4.0, 22.04], [4.01, 0.18, 22.86], [3.46, 2.84, 22.85], [0.16, 1.65, 23.42], [2.33, 4.31, 23.41], [1.74, 0.76, 23.83], [0.75, 3.42, 23.82], [1.32, 4.53, 43.05], [1.33, 1.9, 40.28], [1.33, 4.57, 37.46], [1.33, 1.91, 34.83], [1.33, 4.57, 32.21], [1.33, 1.89, 29.48], [1.39, 4.54, 26.93], [3.81, 1.87, 43.05], [3.82, 4.56, 40.28], [3.83, 1.91, 37.46], [3.83, 4.57, 34.83], [3.83, 1.91, 32.21], [3.84, 4.56, 29.57], [3.9, 1.83, 26.29]], "largest_force_eV_per_A": 0.022}, "run_times": ["structure search with the learned potential PET-MAD and D3 (64 atoms): 202 s on 16 vCPUs (AMD EPYC).", "r²SCAN+rVV10 potentials and edges of a bulk crystal in our DFT code, 2 runs (1 to 10 atoms): 5 to 9 s each on 16 vCPUs (AMD EPYC, Intel Xeon).", "HSE06 band edges of a bulk crystal in our DFT code, 2 runs (1 to 10 atoms): 5 to 7 s each on 16 vCPUs (AMD EPYC).", "r²SCAN+rVV10 relaxation of a slab in our DFT code, 3 runs (14 to 64 atoms): 17 to 147 s each on 16 vCPUs (AMD EPYC, Intel Xeon).", "r²SCAN+rVV10 single point of a slab in our DFT code, 3 runs (14 to 64 atoms): 4 to 51 s each on 16 vCPUs (AMD EPYC, Intel Xeon)."]}